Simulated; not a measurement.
{"reaction": "ScHCl2 + SiH4 → ScH2Cl + SiH3Cl", "what": "Exchange of ligands in the gas: Cl on Sc changes places with H on the Si of SiH4.", "about": "One reaction of two uncharged molecules in the gas. The first is a precursor for atomic layer or chemical vapour deposition, a fragment of one or the product of its earlier exchanges, and the other a co-reactant, etchant, by-product or radical that it may meet. Such reactions run where doses overlap, and are only analogues of those on a surface. The reaction was listed by rule, so the same pair may react faster in another way, and its molecules may never have been made. Each is taken as a monomer, though some, such as BH3 and many of Al's, dimerise. Formulas show which atoms are joined, and no multiple bonds.", "method": {"program": "PySCF 2.15.1, in Gaussian basis sets with density fitting. Elements beyond Kr have scalar-relativistic core potentials, and lighter ones no relativity.", "search": "The learned potential OrbMol-v2 searched each molecule's shapes, conformers and spins. It sought the path from random guesses with the bonds half made, and by drawing the free molecules together, and followed each saddle down on both sides. Isomers of one complex are taken to interconvert freely.", "structures": "The lowest few forms of each molecule and the lowest path's saddles were relaxed in ωB97X-D3(BJ), in def2-TZVP with def2-SVP on C and H. So were that path's intermediates, and the reactants' complex and the deepest one where the potential binds them by over 34 kJ/mol, in one whole spin. That functional also gave the harmonic vibrations (by finite differences), the dipoles, the Mayer bond orders and the Hirshfeld charges, whose free atoms are spherical, spin-restricted Hartree–Fock ones.", "energies": "Single points on those structures in def2-TZVPD, with no counterpoise correction. ωB97M-V is the main method, and each molecule has the spin that is lowest in it. Open shells are unrestricted, and so is a singlet saddle, pair's complex or molecule with a partly filled d shell, where ωB97X-D3(BJ) finds that lower. Those states were tested for stability only in that functional, from which the others start. The d⁰ molecules of Cr, Ru and Os were tested too, unless a doubt says otherwise, but are taken as open shells only where all four functionals prefer that by 8 kJ/mol or more, since exact exchange favours it. Other singlet molecules are restricted and untested. r²SCAN has no exact exchange, and usually puts barriers too low. Spin–orbit coupling is left out, but for the levels of free O, OH and halogen atoms, which are from separate first-order PBE0 runs in our DFT code.", "CCSD(T)": "On restricted Hartree–Fock orbitals with a frozen core, in def2-TZVPP, plus MP2's change on going to def2-QZVPP. It isn't extrapolated to a complete basis. Transition metals' outer s and p shells, and the d shells of Ga to Br and In to I, are correlated in these valence bases with no counterpoise correction, which overbinds their saddles and complexes (by up to 26 kJ/mol, or 39%, in a few tests in MP2).", "thermal_terms": "Ideal gases at 1 bar, of rigid rotors with unscaled harmonic vibrations, each in one conformer. The entropy of modes under about 100 cm⁻¹ is damped by Grimme's formula. All the methods share these terms.", "rates": "Transition-state theory from the free reactants over each saddle, with Eckart's tunnelling. That is in series with their meeting, as hard spheres 5 Å across, and with the products' parting, by detailed balance with such a meeting (or for a single product, with its falling apart at kT/h). They're forward rates, in the limit of high pressure, with any complex in a steady state. An error of 10 kJ/mol changes one eightfold at 300 °C. The shared entropies' error can be tenfold too, and isn't in the spread."}, "known_errors": ["Against measurements on small molecules, ωB97M-V missed three of our five marks. Its reaction enthalpies are off by 7 kJ/mol on average (8%) in 27 cases with no transition metal, which passed, and by 20 (24%) in 14 with one, which missed. Its 16 rates of abstraction are off threefold on average, which passed. Its 12 other rates are off twentyfold, and their changes between like cases by 106%, which missed. The worst are its only two of transition metals: Ti(NMe2)4 with NH3 is ten million times too slow, for no known reason, and Fe(CO)4 with H2, which changes spin, 20,000 times too fast. Its 20 activation energies are off by 7 kJ/mol (42%), which missed. In that order CCSD(T), which lacks that Ti case, is off by 6%, 16%, elevenfold, eightfold and 21%. Four more cases have no calculated rate. Nearly all the rates are of silanes and germanes, and none is of Mo, W, Ru, Rh or Ir, nor of an exchange between centres, a silylation, an addition to an oxo or a transfer of O.", "In 47 random cases with a rate, most of them small, a separate search from other random starts gave one over ten times higher in 1 (2%), by 300,000 times, and over ten times lower in 2.", "DFT refines only the potential's lowest saddle for a stage, unless that fails. "], "molecules": {"ScHCl2": {"spin": "singlet", "reacting_bonds": ["Sc–Cl 2.28 Å, order 1.05"], "charges_e": ["Sc +0.71"], "dipole_D": 0.46, "symmetry_number": 2}, "SiH4": {"spin": "singlet", "reacting_bonds": ["Si–H 1.48 Å, order 0.96"], "charges_e": ["Si +0.29"], "dipole_D": 0.0, "symmetry_number": 12}, "ScH2Cl": {"spin": "singlet", "reacting_bonds": ["Sc–H 1.81 Å, order 0.96"], "charges_e": ["Sc +0.72"], "dipole_D": 0.85, "symmetry_number": 2}, "SiH3Cl": {"spin": "singlet", "reacting_bonds": ["Si–Cl 2.05 Å, order 1.13"], "charges_e": ["Si +0.34"], "dipole_D": 1.34, "symmetry_number": 3}}, "reaction_enthalpy_at_298_K_kJ_mol": {"ωB97M-V": 136.0, "PW6B95-D3(BJ)": 143.2, "PBE0-D3(BJ)": 142.3, "r²SCAN-D4": 148.0, "CCSD(T)": 146.6, "range": "12.0 kJ/mol, 8% of their mean size", "signs": "agree"}, "of_which_zero_point_kJ_mol": -4.0, "reaction_entropy_at_298_K_J_mol_K": 11.4, "ωB97M-V_reaction_free_energy_at_1_bar_kJ_mol": {"100 °C": 131.5, "200 °C": 130.0, "300 °C": 128.4, "400 °C": 126.6}, "paths": [{"whole_spin": "singlet", "tries": 64, "path": "The lowest found. A lower one may exist.", "stages": [{"no_barrier": "On the potential the free products can fall together into the reactants' complex with no barrier. ωB97X-D3(BJ) single points at 23 places on that approach, from +0 to -204 kJ/mol over those molecules in their lowest spins, show none over 4 kJ/mol, though one between two of them wouldn't show, and that functional and basis tend to bind more than ωB97M-V does."}], "lowest_complexes_found": [{"what": "the reactants' complex", "enthalpy_over_the_free_reactants_at_298_K_kJ_mol": {"ωB97M-V": -34.2, "PW6B95-D3(BJ)": -38.1, "PBE0-D3(BJ)": -39.5, "r²SCAN-D4": -38.9, "range": "5.3 kJ/mol, 14% of their mean size", "signs": "agree"}, "entropy_at_298_K_J_mol_K": -118.1, "parting": ["Sc–Cl 2.29 Å, order 1.03", "Si–H 1.52 Å, order 0.72"], "forming": ["Sc–H 2.09 Å, order 0.23", "Si–Cl 4.09 Å, order 0.00"], "other_bonds_between_the_two": ["Sc–Si 3.05 Å, order 0.23"], "charge_on_the_first_reactants_atoms_e": -0.17}]}], "rates": {"no_saddle": "The methods enter only by the reaction's free energy, so their agreement says nothing of the rate's error.", "°C": [100, 200, 300, 400], "log10_rate_constant_cm3_per_molecule_and_s": {"ωB97M-V": [-27.9, -23.7, -21.0, -19.1], "PW6B95-D3(BJ)": [-28.9, -24.5, -21.7, -19.7], "PBE0-D3(BJ)": [-28.7, -24.4, -21.6, -19.6], "r²SCAN-D4": [-29.5, -25.1, -22.1, -20.1], "CCSD(T)": [-29.3, -24.9, -22.0, -20.0], "range": [1.6, 1.4, 1.1, 1.0]}, "ωB97M-V_log10_chance_per_collision": [-18.5, -14.4, -11.8, -9.9], "ωB97M-V_limited_at_300_°C_by": "the products' parting, so this is only a ceiling, and the need to line up can make the real rate far lower"}, "run_times": ["search over shapes, conformers and spins, with the learned potential OrbMol-v2, 4 runs (4 to 5 atoms): 12 to 17 s each on 4 vCPUs (AMD EPYC, Intel Xeon).", "ωB97X-D3(BJ) relaxations and vibrations, and single points in four functionals, in PySCF, 4 runs (4 to 5 atoms): 24 to 90 s each on 4 vCPUs (AMD EPYC).", "search for a reaction's path, with the learned potential OrbMol-v2 (9 atoms): 94 s on 16 vCPUs (Intel Xeon).", "ωB97X-D3(BJ) single points along a path, in PySCF (9 atoms): 149 s on 8 vCPUs (AMD EPYC).", "ωB97X-D3(BJ) relaxation of a complex, its vibrations, and single points in four functionals, in PySCF (9 atoms): 208 s on 8 vCPUs (AMD EPYC).", "CCSD(T) in a triple-zeta basis, and MP2 in that and a quadruple-zeta one, in PySCF, 4 runs (4 to 5 atoms): 24 to 147 s each on 4 vCPUs (AMD EPYC)."]}